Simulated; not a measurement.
{"formula": "Ba6Y2W3O18", "space_group": "R-3m", "property": "phonon spectrum", "method": {"name": "harmonic phonons by finite displacements in r²SCAN", "program": "The DFT code for the forces and phonopy 4.13 for the interpolation, with our own scripts for the force constants and sums", "known_error": "In our tests of r²SCAN on insulators without moments, the highest optical frequency at Γ, without any longitudinal shift, was typically 1.3% from the measured one (91 crystals) and the entropy at 298 K 1.2% (62), with nine in ten within about 6 and 4%, but one soft polar mode was 30% too low."}, "notes": ["The force constants are from frozen waves at 4 distinct wavevectors, on a superlattice that is at least 11 Å across.", "The LO–TO splitting is from Born charges and ε∞ found by perturbation theory with r²SCAN.", "The sums over the modes are given whether or not the crystal survives to each temperature, and leave out anharmonicity and thermal expansion.", "An instability between the calculated wavevectors could be missed, as could a weak one to a uniform strain.", "The Debye temperature is that of a Debye spectrum with the same mean frequency, and can lie far from the usual one, which rests on the sound waves.", "The dispersion's lines are in the reciprocal axes of the conventional cell, and run from Γ up to the wave that doubles the primitive cell. A point with * is interpolated, which is least sure for the lowest branches, and can make a real mode imaginary. At ζ = 0 the longitudinal modes have their shift for that direction.", "Wavevectors q are in the reciprocal axes of the conventional cell.", "The values leave out spin–orbit coupling.", "The remaining notes are on the crystal's structure and ground state.", "In a wide-gap oxide of Ti, V, Nb, Ta, Mo or W, the gap in r²SCAN is typically 0 to 15% below the measured edge of absorption, by our tests."], "structure": {"cell": {"a": 5.894, "c": 42.906}, "sites": [["Ba", "6c", 0, 0, 0.0884], ["Ba", "6c", 0, 0, 0.1872], ["Ba", "6c", 0, 0, 0.3639], ["Y", "6c", 0, 0, 0.2752], ["W", "3a", 0, 0, 0], ["W", "6c", 0, 0, 0.4491], ["O", "18h", 0.1531, 0.8469, 0.4186], ["O", "18h", 0.1546, 0.8454, 0.9743], ["O", "18h", 0.1579, 0.8421, 0.5302]], "relaxed_in": "r²SCAN", "starting_structure": "a guess, made by putting other elements into another crystal's structure, and relaxing or resizing it with learned potentials"}, "values": {"has_imaginary_modes": false, "highest_frequency_cm-1": 851, "optical_frequencies_at_gamma_cm-1": [33, 57, 57, 58, 58, 69, 69, 84, 87, 89, 92, 92, 92, 92, 98, 102, 102, 102, 102, 111, 111, 112, 117, 118, 118, 119, 119, 126, 128, 128, 146, 149, 149, 204, 209, 213, 213, 221, 224, 224, 228, 228, 236, 238, 260, 260, 261, 261, 272, 272, 283, 283, 298, 308, 308, 394, 394, 403, 405, 405, 410, 410, 410, 423, 428, 438, 536, 536, 536, 536, 573, 573, 582, 593, 593, 663, 663, 674, 674, 723, 756, 841, 846, 849], "frequencies_at_zone_boundary_cm-1": {"q = (0, 0, 3/2)": [25, 25, 37, 37, 53, 57, 62, 62, 63, 64, 76, 76, 83, 83, 88, 96, 99, 99, 100, 100, 100, 110, 110, 114, 119, 119, 119, 119, 119, 120, 139, 139, 140, 141, 141, 154, 199, 213, 213, 214, 220, 221, 221, 228, 228, 235, 250, 262, 262, 262, 262, 272, 272, 288, 288, 303, 303, 390, 398, 398, 399, 399, 410, 412, 412, 415, 419, 433, 436, 536, 536, 537, 537, 573, 573, 593, 593, 663, 663, 674, 674, 716, 730, 754, 844, 844, 851], "q = (1/2, 0, 1/2)": [60, 62, 67, 73, 75, 79, 81, 81, 83, 85, 86, 87, 90, 90, 91, 95, 98, 102, 102, 111, 117, 118, 118, 122, 123, 132, 134, 135, 138, 145, 145, 155, 166, 187, 193, 199, 202, 205, 206, 216, 220, 221, 226, 235, 244, 244, 252, 261, 263, 276, 293, 298, 298, 317, 328, 329, 347, 368, 381, 382, 382, 394, 397, 400, 410, 430, 433, 443, 444, 531, 533, 537, 548, 558, 568, 570, 586, 597, 662, 675, 717, 729, 743, 763, 836, 837, 838], "q = (0, 1/2, 1)": [60, 61, 67, 73, 75, 78, 79, 82, 83, 85, 87, 87, 89, 90, 90, 94, 100, 101, 106, 106, 114, 122, 123, 123, 124, 130, 132, 133, 141, 145, 148, 152, 171, 181, 185, 200, 203, 210, 212, 213, 216, 216, 229, 237, 244, 244, 256, 257, 269, 275, 281, 297, 299, 314, 330, 331, 356, 374, 375, 377, 387, 388, 392, 403, 414, 429, 437, 439, 445, 532, 532, 538, 550, 553, 568, 572, 587, 597, 662, 675, 717, 730, 740, 765, 836, 837, 838]}, "dispersion_cm-1": {"(ζ, 0, 0)": {"ζ = 0": [0, 0, 0, 33, 57, 57, 57, 63, 69, 69, 84, 87, 89, 92, 92, 93, 93, 98, 102, 102, 102, 102, 111, 112, 117, 118, 118, 119, 119, 126, 128, 128, 138, 146, 149, 149, 204, 209, 213, 218, 221, 224, 228, 228, 236, 238, 243, 260, 260, 261, 272, 272, 281, 283, 298, 307, 308, 392, 394, 394, 403, 405, 409, 410, 410, 410, 423, 428, 438, 536, 536, 536, 554, 573, 582, 593, 593, 621, 663, 663, 674, 723, 756, 758, 841, 846, 849], "ζ = 3/4*": [49, 50, 54, 58, 67, 69, 75, 76, 84, 85, 88, 91, 91, 94, 95, 96, 97, 103, 105, 108, 109, 110, 113, 114, 116, 117, 120, 123, 127, 134, 145, 148, 151, 159, 165, 168, 207, 210, 213, 222, 222, 224, 228, 232, 235, 240, 242, 262, 264, 271, 277, 286, 293, 296, 312, 316, 323, 372, 387, 392, 392, 398, 405, 407, 412, 428, 430, 434, 437, 534, 535, 541, 546, 570, 573, 582, 595, 600, 663, 675, 689, 731, 742, 765, 839, 841, 846], "ζ = 3/2": [60, 61, 67, 73, 75, 78, 79, 82, 83, 85, 87, 87, 89, 90, 90, 94, 100, 101, 106, 106, 114, 122, 123, 123, 124, 130, 132, 133, 141, 145, 148, 152, 171, 181, 185, 200, 203, 210, 212, 213, 216, 216, 229, 237, 244, 244, 256, 257, 269, 275, 281, 297, 299, 314, 330, 331, 356, 374, 375, 377, 387, 388, 392, 403, 414, 429, 437, 439, 445, 532, 532, 538, 550, 553, 568, 572, 587, 597, 662, 675, 717, 730, 740, 765, 836, 837, 838]}, "(ζ, ζ, 0)": {"ζ = 0": [0, 0, 0, 33, 57, 57, 57, 63, 69, 69, 84, 87, 89, 92, 92, 93, 93, 98, 102, 102, 102, 102, 111, 112, 117, 118, 118, 119, 119, 126, 128, 128, 138, 146, 149, 149, 204, 209, 213, 218, 221, 224, 228, 228, 236, 238, 243, 260, 260, 261, 272, 272, 281, 283, 298, 307, 308, 392, 394, 394, 403, 405, 409, 410, 410, 410, 423, 428, 438, 536, 536, 536, 554, 573, 582, 593, 593, 621, 663, 663, 674, 723, 756, 758, 841, 846, 849], "ζ = 1/3*": [55, 64, 64, 79, 81, 83, 83, 84, 85, 85, 87, 91, 91, 93, 93, 97, 98, 109, 109, 117, 118, 120, 122, 124, 128, 129, 138, 142, 146, 147, 154, 160, 168, 176, 183, 183, 208, 211, 213, 214, 216, 219, 230, 232, 259, 261, 266, 271, 273, 281, 286, 296, 309, 319, 333, 334, 342, 351, 360, 369, 383, 388, 406, 407, 413, 433, 438, 438, 439, 530, 533, 547, 547, 558, 562, 578, 581, 585, 665, 665, 737, 737, 744, 744, 834, 836, 837], "ζ = 1/2": [60, 61, 67, 73, 75, 78, 79, 82, 83, 85, 87, 87, 89, 90, 90, 94, 100, 101, 106, 106, 114, 122, 123, 123, 124, 130, 132, 133, 141, 145, 148, 152, 171, 181, 185, 200, 203, 210, 212, 213, 216, 216, 229, 237, 244, 244, 256, 257, 269, 275, 281, 297, 299, 314, 330, 331, 356, 374, 375, 377, 387, 388, 392, 403, 414, 429, 437, 439, 445, 532, 532, 538, 550, 553, 568, 572, 587, 597, 662, 675, 717, 730, 740, 765, 836, 837, 838]}, "(0, 0, ζ)": {"ζ = 0": [0, 0, 0, 33, 57, 57, 57, 57, 69, 69, 84, 89, 92, 92, 92, 93, 93, 98, 102, 102, 102, 111, 111, 112, 117, 118, 118, 119, 119, 124, 126, 128, 128, 149, 149, 153, 204, 209, 213, 213, 221, 224, 224, 228, 228, 238, 249, 260, 260, 261, 261, 272, 272, 283, 283, 308, 308, 389, 394, 394, 405, 405, 410, 410, 410, 415, 423, 429, 438, 536, 536, 536, 536, 573, 573, 593, 593, 663, 663, 674, 674, 721, 723, 756, 841, 848, 849], "ζ = 3/4*": [15, 15, 30, 42, 46, 46, 63, 63, 71, 71, 79, 80, 87, 87, 89, 96, 96, 96, 101, 101, 101, 110, 110, 116, 117, 117, 117, 119, 120, 120, 132, 132, 136, 146, 146, 153, 201, 212, 213, 213, 221, 223, 223, 228, 228, 236, 250, 261, 261, 262, 262, 272, 272, 285, 285, 305, 305, 390, 395, 395, 403, 403, 410, 411, 411, 415, 421, 431, 437, 536, 536, 536, 536, 573, 573, 593, 593, 663, 663, 674, 674, 718, 727, 755, 842, 847, 850], "ζ = 3/2": [25, 25, 37, 37, 53, 57, 62, 62, 63, 64, 76, 76, 83, 83, 88, 96, 99, 99, 100, 100, 100, 110, 110, 114, 119, 119, 119, 119, 119, 120, 139, 139, 140, 141, 141, 154, 199, 213, 213, 214, 220, 221, 221, 228, 228, 235, 250, 262, 262, 262, 262, 272, 272, 288, 288, 303, 303, 390, 398, 398, 399, 399, 410, 412, 412, 415, 419, 433, 436, 536, 536, 537, 537, 573, 573, 593, 593, 663, 663, 674, 674, 716, 730, 754, 844, 844, 851]}}, "density_of_states": {"bin_width_cm-1": 50, "percent_of_modes": [1, 19, 17, 5, 11, 8, 4, 6, 8, 0, 5, 6, 0, 3, 3, 1, 3, 0]}, "mean_frequency_cm-1": 299, "mean_frequency_by_element_cm-1": {"Ba": 96, "Y": 212, "W": 192, "O": 395}, "debye_temperature_of_the_mean_frequency_K": 574, "widest_gap_cm-1": 85, "branch_groups": [{"branches": 69, "range_cm-1": [0, 445], "kinetic_energy_percent": {"O": 53, "Ba": 26, "W": 12}}, {"branches": 15, "range_cm-1": [530, 766], "kinetic_energy_percent": {"O": 96}}, {"branches": 3, "range_cm-1": [834, 851], "kinetic_energy_percent": {"O": 99}}], "zero_point_energy_meV_per_atom": 55.7, "vibrational_free_energy_meV_per_atom": {"50 K": 55, "100 K": 52, "200 K": 39, "298 K": 16, "600 K": -90, "1000 K": -287}, "vibrational_entropy_J_per_K_mol_atoms": {"50 K": 2.6, "100 K": 8.2, "200 K": 18.0, "298 K": 25.5, "600 K": 41.0, "1000 K": 53.2}, "isochoric_heat_capacity_J_per_K_mol_atoms": {"50 K": 5.3, "100 K": 11.0, "200 K": 17.2, "298 K": 20.3, "600 K": 23.5, "1000 K": 24.4}, "isochoric_specific_heat_at_298_K_J_per_g_K": 0.319, "mean_on_site_force_constant_N_per_m": {"Ba": 90, "Y": 268, "W": 638, "O": 190}, "rms_displacement_along_one_axis_at_298_K_Å": {"Ba": 0.089, "Y": 0.06, "W": 0.058, "O": 0.103}, "rms_displacement_along_one_axis_at_0_K_Å": {"Ba": 0.038, "Y": 0.033, "W": 0.027, "O": 0.063}, "rms_displacement_by_axis_at_298_K_Å": {"Ba": {"c": 0.089, "perpendicular to c": 0.089}, "Y": {"c": 0.061, "perpendicular to c": 0.06}, "W": {"c": 0.058, "perpendicular to c": 0.058}, "O": {"c": 0.101, "perpendicular to c": 0.105}}}, "ground_state": {"method": "r²SCAN", "program": "dft", "energy_above_hull_meV_per_atom": 0, "magnetic_order": "none"}, "notes_on_the_results": {"notes": ["The optical frequencies at Γ are without the shift of the longitudinal modes, which takes none above the highest.", "The zone's boundary is listed only where a wave doubles the cell. The softest mode there has 39% of its kinetic energy on Ba, 29% on W, 20% on O and 13% on Y, and moves the atoms mostly perpendicular to c."]}, "run_times": {"this_property": ["r²SCAN single point, 91 runs: from 14 s (29 atoms, 128 k-points) to 80 s (58 atoms, 64 k-points) on 16 vCPUs (AMD EPYC), summing to 94 min.", "r²SCAN DFPT permittivity and Born charges with their ground state (29 atoms, 25 k-points, further k-points of its own for the field's response): 35 s on 16 vCPUs (AMD EPYC).", "phonopy, phonon spectrum and thermal properties from given force constants (29 atoms): 9 s on 4 vCPUs (AMD EPYC).", "phonopy, phonon density of states from given force constants (29 atoms): 5 s on 4 vCPUs (AMD EPYC).", "phonopy, phonon dispersion from given force constants (29 atoms): 3 s on 4 vCPUs (AMD EPYC).", "Together these used 25 vCPU-hours."]}}